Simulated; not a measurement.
{"formula": "Ti5GaSn2", "space_group": "I4/mcm", "property": "Bader charges", "method": {"name": "r²SCAN, with Bader's analysis of the density", "program": "our DFT code", "known_error": "In our tests on over 100 crystals, our DFT code's and VASP's mean charges of an element differed by 0.01 e in the median, and by about 0.3 e at most, in perchlorates, where our DFT code's match a calculation with all the electrons."}, "notes": ["Sites are numbered by element in the order of the structure's list, and are given only where an element's atoms differ by 0.05 e or more.", "A Bader charge is not an oxidation state: in a salt it's usually smaller, and in an alloy it also counts how the atoms share the space.", "Our own script averages the atoms' charges, and gives any maximum of the density on a bond between two like atoms of a non-metal or metalloid to those atoms.", "Electrons between the atoms, as in an electride, count as an atom's unless the density has a maximum there.", "The values leave out spin–orbit coupling.", "The remaining notes are on the crystal's structure and ground state.", "r²SCAN can give a metal moments that are too large, or that the real one lacks, and can choose the wrong order."], "caution": "The crystal's structure or ground state is in some doubt; see the notes after the results.", "values": {"mean_charges_e": {"Ti": 0.97, "Ga": -1.43, "Sn": -1.72}, "charges_of_unlike_sites_e": {"Ti1": 0.79, "Ti2": 1.02}, "mean_basin_volumes_Å3": {"Ti": 13.0, "Ga": 20.9, "Sn": 28.5}}, "structure": {"cell": {"a": 10.571, "c": 5.12}, "sites": [["Ti", "4b", 0, 0.5, 0.25], ["Ti", "16k", 0.0735, 0.2162, 0], ["Ga", "4a", 0, 0, 0.25], ["Sn", "8h", 0.165, 0.665, 0]], "relaxed_in": "r²SCAN", "starting_structure": "a guess, made by putting other elements into another crystal's structure, and relaxing or resizing it with learned potentials"}, "ground_state": {"method": "r²SCAN", "program": "our DFT code", "energy_above_hull_meV_per_atom": 0, "magnetic_order": "antiferromagnetic", "kind_of_order_is_decided_in_this_method": false}, "notes_on_the_results": {"notes": ["The remaining notes are on the crystal's structure and ground state.", "The magnetic order is undecided, since the lowest states are too close to rank with confidence."]}, "run_times": {"this_property": ["Our DFT code, r²SCAN single point with Bader charges (32 atoms, 160 k-points, spin-polarised): 81 s on 16 vCPUs (AMD EPYC)."]}}